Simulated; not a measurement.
{"material": "P4/nmm AgLaOS(001) on F-43m ZnS(110)", "family": "junctions of semiconductors and insulators", "design": {"substrate": "ZnS", "film": "AgLaOS", "fit": 1}, "method": "One abrupt interface between two stoichiometric slabs in vacuum, at 0 K, with the film strained to the substrate. Indices are on the axes of each space group's standard setting. Each crystal was relaxed beforehand in r²SCAN+rVV10 in VASP. The learned potential PET-MAD ranked its faces and endings, and with D3 chose the arrangement, and but for magnetic metals and some other magnets set the film's thinning and inner displacements and each slab's far face, which DFT holds as they are. r²SCAN+rVV10 in our DFT code (PAW, 480 eV, dipole correction) relaxed up to 6 Å on each side of the interface, and the same atoms of each slab alone, for up to three pairs of endings. The values are those of the pair with the highest work of separation less the cost of its two cuts, which is the potential's less what the bare slabs gain in DFT. Band edges are those of the unstrained bulk crystals in HSE06, plus any spin–orbit shift from r²SCAN in VASP, lined up by the atoms' potentials in each slab's middle, and followed to the interface along any field there.", "check_against_measurements": {"summary": "The valence offsets were compared with published measurements on 103 pairs, whatever face was measured, and the conduction offsets on 40, many of them derived from measured gaps. They were 0.91 and 0.93 eV off (root mean square). Half of the valence offsets were within 0.38 eV, but 19 missed by over 1 eV, and the worst by 3.9 eV. Sorted afterwards, those with a face that is said to be made neutral by a partly filled plane, or with a warning of a field, did no better than predicting no change, and those with a gap of over 6 eV were about 1.2 eV off. The work and the dipole are unchecked. About a fifth of the library was added after this comparison: most of its magnets, ordered alloys and semimetals, every crystal of over 24 atoms, and those with Pr, Nd or a noble gas.", "properties": {"valence offset": {"bar": "missed, with a mean error in a change of 0.92 eV, against a bar of 0.35 and 1.76 for predicting no change", "least_change_taken_as_resolved": "0.95 eV"}, "conduction offset": {"bar": "missed, with a mean error in a change of 0.70 eV, against a bar of 0.35 and 1.42 for predicting no change", "least_change_taken_as_resolved": "0.95 eV"}}}, "known_limit": "Our DFT code often warns that a k-mesh, which is shifted off Γ, lacks the crystal's symmetry. For 107 bulk crystals with that warning, the HSE06 gaps were within 0.1 eV of VASP's. Its effect on the slabs is untested.", "warnings": ["Nothing tests how far the two crystals would react in time, or whether this interface could be grown. Other faces, endings or oxygen contents can give very different values."], "caution": "Some of these results are doubtful; see the notes after them.", "substrate": {"formula": "ZnS", "space_group": "F-43m", "lattice_lengths_A": [5.37, 5.37, 5.37], "face": "(110)", "cells_in_the_ending": 1, "outer_planes_before_relaxing": "ZnS, ZnS at 1.9 Å", "on_the_relaxed_bare_face": "each element's outermost atom lies at a depth of 0.0 Å for S and 0.6 Å for Zn", "hse06_gap_eV": 3.4, "r2scan_rvv10_gap_without_spin_orbit_coupling_eV": 2.7, "spin_orbit_coupling_included": true, "bare_ionisation_energy_eV": 6.79, "bare_electron_affinity_eV": 3.39}, "film": {"formula": "AgLaOS", "space_group": "P4/nmm", "lattice_lengths_A": [4.052, 4.052, 9.009], "face": "(001)", "cells_in_the_ending": 1, "outer_planes_before_relaxing": "Ag, S at 1.7 Å (the cut goes through a plane of Ag₂, and leaves it partly filled, with Ag)", "on_the_relaxed_bare_face": "each element's outermost atom lies at a depth of 0.0 Å for Ag, 0.4 Å for S, 2.6 Å for La and 3.7 Å for O", "note": "The lattice lengths are the unstrained crystal's, and the bare levels the strained film's.", "hse06_gap_eV": 2.39, "r2scan_rvv10_gap_without_spin_orbit_coupling_eV": 1.77, "spin_orbit_coupling_included": true, "bare_ionisation_energy_eV": 6.32, "bare_electron_affinity_eV": 3.93}, "fit": "6 cells of AgLaOS(001) on 5 of ZnS(110), with [120] along [1-11], in 102.0 Å² and 196 atoms; the film is strained by +4.8% and −1.2% in the plane and −2.0% along its normal", "values": {"valence_offset_eV": 1.02, "conduction_offset_eV": 0.01, "work_of_separation_J_per_m2": 0.63, "shortest_distance_across_A": 2.33, "interface_dipole_eV": 0.55, "alignment": "between types I and II, as the two conduction edges are nearly level"}, "standard_errors": {}, "definitions": {"valence_offset_eV": "The film's valence edge less the substrate's.", "conduction_offset_eV": "The film's conduction edge less the substrate's.", "work_of_separation_J_per_m2": "The energy to part the interface into two relaxed slabs, with the film still strained.", "shortest_distance_across_A": "The shortest distance between an atom of the substrate and one of the film.", "interface_dipole_eV": "How far joining raises the film's levels against the substrate's, from where a common vacuum level puts them."}, "search": ["the learned potential PET-MAD, with D3's dispersion, relaxed 32 placings, and has a work of separation of 0.64 J/m² for this one", "ZnS ends, before relaxing and in one cell of its face, in ZnS, ZnS at 1.9 Å", "AgLaOS ends, before relaxing and in one cell of its face, in Ag, S at 1.7 Å (the cut goes through a plane of Ag₂, and leaves it partly filled, with Ag)"], "other_endings": [], "bonding": "shortest distance across 2.33 Å (S–Zn, the film's atom first); contacts within 1.17 times their covalent radii and 0.7 Å of both atoms' shortest: S–Zn 2.0 per nm² at 2.33–2.38 Å, Ag–S 5.9 per nm² at 2.47–2.65 Å, Ag–Zn 3.9 per nm² at 2.64–2.97 Å", "structure": {"cell_A": [[-7.595, 5.37, 0.0], [-3.798, -10.741, 0.0], [0.0, 0.0, 50.4]], "symbols": "Zn S Zn S Zn S Zn S Zn S Zn S Zn S Zn S Zn S Zn S Zn S Zn S Zn S Zn S Zn S Zn S Zn S Zn S Zn S Zn S Zn S Zn S Zn S Zn S Zn S Zn S Zn S Zn S Zn S Zn S Zn S Zn S Zn S Zn S Zn S Zn S Zn S Zn S Zn S Zn S Zn S Zn S Zn S Zn S Zn S Zn S Zn S Zn S Zn S Zn S Ag S La O O La S Ag Ag S La O O La S Ag Ag S La O O La S Ag Ag S La O O La S Ag Ag S La O O La S Ag Ag S La O O La S Ag Ag S La O O La S Ag Ag S La O O La S Ag Ag S La O O La S Ag Ag S La O O La S Ag Ag S La O O La S Ag Ag S La O O La S Ag", "substrate_atoms": 100, "positions_from_the_learned_potential_A": [[-5.7, -2.3, 7.71], [-3.8, -1.25, 7.14], [-7.59, -5.37, 9.08], [-5.7, -4.03, 9.18], [-5.7, -2.67, 11.09], [-7.59, -1.32, 11.04], [-3.8, -0.0, 12.96], [-5.7, -4.03, 12.96], [-5.7, -2.69, 14.86], [-3.8, -1.34, 14.86], [-7.6, -5.37, 16.76], [-5.7, -4.03, 16.76], [-5.7, -2.69, 18.66], [-7.6, -1.34, 18.66], [-7.6, -5.39, 20.59], [-5.72, -4.02, 20.55], [-5.79, -2.71, 22.46], [-7.58, -1.26, 22.58], [-7.63, -5.32, 24.69], [-5.72, -4.01, 24.35], [-5.7, 3.07, 7.71], [-7.6, -6.62, 7.14], [-7.59, -0.0, 9.08], [-5.7, 1.34, 9.18], [-5.7, 2.7, 11.09], [-7.59, 4.05, 11.04], [-7.6, -5.37, 12.96], [-5.7, 1.34, 12.96], [-5.7, 2.69, 14.86], [-7.6, -6.71, 14.86], [-7.6, 0.0, 16.76], [-5.7, 1.34, 16.76], [-5.7, 2.69, 18.66], [-7.6, 4.03, 18.66], [-7.58, -0.01, 20.58], [-5.69, 1.35, 20.57], [-5.65, 2.74, 22.42], [-7.63, 3.96, 22.41], [-7.56, -0.09, 24.65], [-5.65, 1.47, 24.35], [-1.9, -2.3, 7.71], [-7.6, 4.12, 7.14], [-3.8, -5.37, 9.08], [-1.9, -4.03, 9.18], [-1.9, -2.67, 11.09], [-3.8, -1.32, 11.04], [-0.0, -0.0, 12.96], [-1.9, -4.03, 12.96], [-1.9, -2.69, 14.86], [-7.6, 4.03, 14.86], [-3.8, -5.37, 16.76], [-1.9, -4.03, 16.76], [-1.9, -2.69, 18.66], [-3.8, -1.34, 18.66], [-3.8, -5.34, 20.49], [-1.89, -4.03, 20.57], [-1.9, -2.77, 22.54], [-3.81, -1.42, 22.44], [-3.81, -5.08, 23.85], [-1.88, -4.05, 24.48], [-5.7, -7.67, 7.71], [-3.8, -6.62, 7.14], [-3.8, -0.0, 9.08], [-5.7, -9.4, 9.18], [-5.7, -8.05, 11.09], [-7.59, -6.69, 11.04], [-3.8, -5.37, 12.96], [-1.9, 1.34, 12.96], [-5.7, -8.06, 14.86], [-3.8, -6.71, 14.86], [-3.8, 0.0, 16.76], [-1.9, 1.34, 16.76], [-5.7, -8.06, 18.66], [-7.6, -6.71, 18.66], [-3.8, -0.02, 20.53], [-1.91, 1.33, 20.55], [-5.74, -7.97, 22.35], [-7.59, -6.63, 22.59], [-3.78, 0.3, 23.88], [-5.7, -9.28, 24.32], [-9.5, -2.3, 7.71], [-7.6, -1.25, 7.14], [-7.59, 5.37, 9.08], [-9.49, -4.03, 9.18], [-9.49, -2.67, 11.09], [-3.8, -6.69, 11.04], [-7.6, -0.0, 12.96], [-9.49, -4.03, 12.96], [-9.49, -2.69, 14.86], [-7.6, -1.34, 14.86], [0.0, 0.0, 16.76], [-9.49, -4.03, 16.76], [-9.49, -2.69, 18.66], [-3.8, -6.71, 18.66], [-0.0, -0.0, 20.53], [-9.49, -4.03, 20.54], [-9.42, -2.66, 22.41], [-3.78, -6.74, 22.36], [-3.82, -10.48, 23.93], [-9.51, -4.01, 24.23], [-6.51, 4.57, 43.26], [-3.66, -9.75, 42.06], [-0.81, -1.69, 40.44], [-6.51, 4.57, 39.3], [-1.76, 0.1, 39.25], [-3.66, -9.75, 38.07], [-0.81, -1.69, 36.55], [-6.5, 4.58, 34.85], [-1.75, 0.1, 34.84], [-3.66, -9.75, 33.15], [-0.81, -1.69, 31.63], [-10.27, -6.15, 30.46], [-1.75, 0.09, 30.47], [-3.71, -9.72, 29.28], [-0.65, -1.6, 27.75], [-1.55, 0.15, 26.38], [-8.4, -0.8, 43.26], [-1.76, -4.38, 42.06], [-2.71, -7.06, 40.44], [-8.4, -0.8, 39.3], [-3.66, -5.27, 39.25], [-1.76, -4.38, 38.07], [-2.71, -7.06, 36.55], [-8.4, -0.79, 34.85], [-3.65, -5.27, 34.84], [-1.76, -4.38, 33.15], [-2.71, -7.06, 31.63], [-8.39, -0.8, 30.43], [-3.64, -5.27, 30.48], [-1.78, -4.37, 29.26], [-2.96, -7.1, 27.78], [-3.24, -5.04, 26.45], [-2.71, -2.59, 43.26], [-3.66, -0.8, 42.06], [-4.6, -3.48, 40.44], [-2.71, -2.59, 39.3], [-5.56, -1.69, 39.25], [-3.66, -0.8, 38.07], [-4.6, -3.48, 36.55], [-2.7, -2.58, 34.85], [-5.55, -1.69, 34.84], [-3.66, -0.8, 33.15], [-4.6, -3.48, 31.63], [-2.68, -2.58, 30.52], [-5.57, -1.67, 30.4], [-3.63, -0.82, 29.25], [-4.46, -3.44, 27.92], [-5.81, -2.28, 26.17], [-4.61, 0.99, 43.26], [-5.56, 2.78, 42.06], [-6.5, 0.1, 40.44], [-4.61, 0.99, 39.3], [-7.46, 1.89, 39.25], [-5.56, 2.78, 38.07], [-6.5, 0.1, 36.55], [-4.6, 1.0, 34.85], [-7.45, 1.89, 34.84], [-5.55, 2.78, 33.15], [-6.5, 0.1, 31.63], [-4.64, 0.98, 30.47], [-7.43, 1.87, 30.37], [-5.51, 2.81, 29.27], [-7.17, -0.41, 26.94], [-7.14, 2.13, 26.41], [-4.61, -7.96, 43.26], [-5.56, -6.17, 42.06], [-2.71, 1.89, 40.44], [-4.61, -7.96, 39.3], [-7.46, -7.06, 39.25], [-5.56, -6.17, 38.07], [-2.71, 1.89, 36.55], [-4.6, -7.96, 34.85], [-7.45, -7.06, 34.84], [-5.55, -6.17, 33.15], [-2.71, 1.89, 31.63], [-4.63, -7.96, 30.52], [-7.46, -7.04, 30.42], [-5.53, -6.18, 29.19], [-2.89, 1.76, 27.87], [-4.3, 2.84, 26.08], [-6.51, -4.38, 43.26], [-7.46, -2.59, 42.06], [-8.4, -5.27, 40.44], [-6.51, -4.38, 39.3], [-9.35, -3.48, 39.25], [-7.45, -2.59, 38.07], [-8.4, -5.27, 36.55], [-6.5, -4.37, 34.85], [-9.35, -3.48, 34.84], [-7.45, -2.59, 33.15], [-8.4, -5.27, 31.63], [-6.52, -4.39, 30.43], [-9.34, -3.49, 30.39], [-7.45, -2.59, 29.24], [-7.93, -5.55, 27.06], [-9.37, -3.5, 26.7]], "relaxed_positions_A": [[-5.7, -2.3, 7.71], [-3.8, -1.25, 7.14], [-7.59, -5.37, 9.08], [-5.7, -4.03, 9.18], [-5.7, -2.67, 11.09], [-7.59, -1.32, 11.04], [-3.8, 0.0, 12.96], [-5.7, -4.03, 12.96], [-5.7, -2.69, 14.86], [-3.8, -1.34, 14.86], [-7.6, -5.37, 16.76], [-5.7, -4.03, 16.76], [-5.7, -2.69, 18.66], [-7.6, -1.34, 18.66], [-7.6, -5.39, 20.6], [-5.71, -4.02, 20.54], [-5.79, -2.71, 22.46], [-7.59, -1.28, 22.57], [-7.64, -5.32, 24.68], [-5.72, -4.01, 24.34], [-5.7, 3.07, 7.71], [-7.6, -6.62, 7.14], [-7.59, -0.0, 9.08], [-5.7, 1.34, 9.18], [-5.7, 2.7, 11.09], [-7.59, 4.05, 11.04], [-7.6, -5.37, 12.96], [-5.7, 1.34, 12.96], [-5.7, 2.69, 14.86], [-7.6, -6.71, 14.86], [-7.6, 0.0, 16.76], [-5.7, 1.34, 16.76], [-5.7, 2.69, 18.66], [-7.6, 4.03, 18.66], [-7.59, -0.01, 20.6], [-5.69, 1.35, 20.56], [-5.66, 2.74, 22.44], [-7.63, 3.98, 22.43], [-7.59, -0.1, 24.64], [-5.67, 1.45, 24.35], [-1.9, -2.3, 7.71], [-7.6, 4.12, 7.14], [-3.8, -5.37, 9.08], [-1.9, -4.03, 9.18], [-1.9, -2.67, 11.09], [-3.8, -1.32, 11.04], [0.0, 0.0, 12.96], [-1.9, -4.03, 12.96], [-1.9, -2.69, 14.86], [-7.6, 4.03, 14.86], [-3.8, -5.37, 16.76], [-1.9, -4.03, 16.76], [-1.9, -2.69, 18.66], [-3.8, -1.34, 18.66], [-3.8, -5.34, 20.5], [-1.89, -4.02, 20.56], [-1.9, -2.77, 22.54], [-3.81, -1.41, 22.44], [-3.8, -5.09, 23.88], [-1.88, -4.04, 24.48], [-5.7, -7.67, 7.71], [-3.8, -6.62, 7.14], [-3.8, -0.0, 9.08], [-5.7, -9.4, 9.18], [-5.7, -8.05, 11.09], [-7.59, -6.69, 11.04], [-3.8, -5.37, 12.96], [-1.9, 1.34, 12.96], [-5.7, -8.06, 14.86], [-3.8, -6.71, 14.86], [-3.8, 0.0, 16.76], [-1.9, 1.34, 16.76], [-5.7, -8.06, 18.66], [-7.6, -6.71, 18.66], [-3.81, -0.02, 20.54], [-1.91, 1.34, 20.54], [-5.74, -7.97, 22.36], [-7.59, -6.64, 22.57], [-3.78, 0.3, 23.9], [-5.72, -9.25, 24.33], [-9.5, -2.3, 7.71], [-7.6, -1.25, 7.14], [-7.59, 5.37, 9.08], [-9.49, -4.03, 9.18], [-9.49, -2.67, 11.09], [-3.8, -6.69, 11.04], [-7.6, 0.0, 12.96], [-9.49, -4.03, 12.96], [-9.49, -2.69, 14.86], [-7.6, -1.34, 14.86], [0.0, 0.0, 16.76], [-9.49, -4.03, 16.76], [-9.49, -2.69, 18.66], [-3.8, -6.71, 18.66], [-0.0, 0.0, 20.54], [-9.49, -4.03, 20.53], [-9.43, -2.67, 22.42], [-3.78, -6.74, 22.36], [-3.85, -10.5, 23.99], [-9.53, -4.02, 24.25], [-6.49, 4.58, 43.31], [-3.65, -9.75, 42.12], [-0.79, -1.68, 40.5], [-6.49, 4.58, 39.35], [-1.75, 0.11, 39.3], [-3.64, -9.74, 38.12], [-0.79, -1.68, 36.6], [-6.49, 4.59, 34.91], [-1.74, 0.11, 34.89], [-3.64, -9.74, 33.2], [-0.79, -1.68, 31.68], [-10.25, -6.14, 30.49], [-1.74, 0.09, 30.51], [-3.7, -9.71, 29.32], [-0.64, -1.59, 27.75], [-1.52, 0.15, 26.37], [-8.39, -0.79, 43.31], [-1.75, -4.37, 42.12], [-2.69, -7.05, 40.5], [-8.39, -0.79, 39.35], [-3.64, -5.26, 39.3], [-1.74, -4.37, 38.12], [-2.69, -7.06, 36.6], [-8.39, -0.79, 34.91], [-3.64, -5.26, 34.89], [-1.74, -4.37, 33.2], [-2.69, -7.05, 31.68], [-8.38, -0.79, 30.46], [-3.63, -5.27, 30.51], [-1.77, -4.36, 29.29], [-2.97, -7.14, 27.74], [-3.3, -5.08, 26.47], [-2.7, -2.58, 43.31], [-3.65, -0.79, 42.12], [-4.59, -3.47, 40.5], [-2.69, -2.58, 39.35], [-5.54, -1.68, 39.3], [-3.64, -0.79, 38.12], [-4.59, -3.48, 36.6], [-2.69, -2.58, 34.91], [-5.54, -1.68, 34.89], [-3.64, -0.79, 33.2], [-4.59, -3.47, 31.68], [-2.66, -2.58, 30.55], [-5.56, -1.66, 30.45], [-3.61, -0.81, 29.28], [-4.46, -3.42, 27.92], [-5.8, -2.27, 26.15], [-4.59, 1.0, 43.31], [-5.55, 2.79, 42.12], [-6.49, 0.11, 40.5], [-4.59, 1.0, 39.35], [-7.44, 1.9, 39.3], [-5.54, 2.79, 38.12], [-6.49, 0.11, 36.6], [-4.59, 1.0, 34.91], [-7.44, 1.9, 34.89], [-5.54, 2.79, 33.2], [-6.49, 0.11, 31.68], [-4.63, 0.99, 30.5], [-7.42, 1.88, 30.4], [-5.49, 2.81, 29.31], [-7.21, -0.42, 26.92], [-7.17, 2.14, 26.39], [-4.59, -7.95, 43.31], [-5.55, -6.16, 42.12], [-2.69, 1.9, 40.5], [-4.59, -7.95, 39.35], [-7.44, -7.05, 39.3], [-5.54, -6.16, 38.12], [-2.69, 1.9, 36.6], [-4.59, -7.95, 34.91], [-7.44, -7.05, 34.89], [-5.54, -6.16, 33.2], [-2.69, 1.9, 31.68], [-4.62, -7.95, 30.54], [-7.45, -7.03, 30.45], [-5.52, -6.17, 29.22], [-2.9, 1.74, 27.85], [-4.34, 2.83, 26.06], [-6.49, -4.37, 43.31], [-7.45, -2.58, 42.12], [-8.39, -5.26, 40.5], [-6.49, -4.37, 39.35], [-9.34, -3.47, 39.3], [-7.44, -2.58, 38.12], [-8.39, -5.27, 36.6], [-6.49, -4.37, 34.91], [-9.33, -3.47, 34.89], [-7.44, -2.58, 33.2], [-8.39, -5.26, 31.68], [-6.51, -4.38, 30.46], [-9.33, -3.48, 30.43], [-7.43, -2.58, 29.29], [-7.91, -5.56, 27.03], [-9.31, -3.53, 26.73]], "largest_force_eV_per_A": 0.057}, "notes_on_the_results": {"warnings": ["AgLaOS's bare levels, and so the dipole, are those of its partly filled plane, and may be far from a real surface's. So may the line-up, where the crystals hardly bond.", "The joined cell has rearranged, moving an atom of S in AgLaOS by 1.2 Å, and another search could end elsewhere.", "Alone, the slab of AgLaOS has rearranged, moving an atom of S by 1.4 Å. Its bare levels are that slab's, and the work is measured against it."]}, "run_times": ["structure search with the learned potential PET-MAD and D3 (196 atoms): 270 s on 16 vCPUs (AMD EPYC).", "r²SCAN+rVV10 potentials and edges of a bulk crystal in our DFT code, 2 runs (2 to 8 atoms): 4 to 13 s each on 16 vCPUs (AMD EPYC, Intel Xeon).", "HSE06 band edges of a bulk crystal in our DFT code, 2 runs (2 to 8 atoms): 9 to 17 s each on 16 vCPUs (Intel Xeon).", "r²SCAN+rVV10 relaxation of a slab in our DFT code, 3 runs (96 to 196 atoms): 69 to 1,456 s each on 16 vCPUs (Intel Xeon).", "r²SCAN+rVV10 single point of a slab in our DFT code, 3 runs (96 to 196 atoms): 91 to 368 s each on 16 vCPUs (Intel Xeon)."]}